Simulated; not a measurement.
{"material": "R-3c Ti₂O₃(0001) on P-42₁m BaSe₃(100)", "family": "metals on semiconductors and insulators", "design": {"substrate": "BaSe3", "film": "Ti2O3", "fit": 1}, "method": "One abrupt interface between two stoichiometric slabs in vacuum, at 0 K, with the film strained to the substrate. Indices are on the axes of each space group's standard setting. Each crystal was relaxed beforehand in r²SCAN+rVV10 in VASP. The learned potential PET-MAD ranked its faces and endings, and with D3 chose the arrangement, and but for magnetic metals and some other magnets set the film's thinning and inner displacements and each slab's far face, which DFT holds as they are. r²SCAN+rVV10 in our DFT code (PAW, 480 eV, dipole correction) relaxed up to 6 Å on each side of the interface, and the same atoms of each slab alone, for up to three pairs of endings. The values are those of the pair with the highest work of separation less the cost of its two cuts, which is the potential's less what the bare slabs gain in DFT. Band edges are those of the unstrained bulk crystals in HSE06, plus any spin–orbit shift from r²SCAN in VASP, lined up by the atoms' potentials in each slab's middle, and followed to the interface along any field there.", "check_against_measurements": {"summary": "The barriers were compared with published measurements on 249 pairs, whatever face was measured and with a pair's two barriers related by its measured gap, and were 0.45 eV off for electrons and 0.53 for holes (root mean square), with the largest misses on wide gaps. Their differences between two substrates under one metal beat predicting none, though for electrons only narrowly without the gaps of over 5 eV, but those between two metals on one substrate didn't: they were 0.44 eV off against 0.38, though 70% of those measured at 0.2 eV or more had the right sign. The works were compared with those of 62 pairs, mostly from liquid drops on ceramics or glass and then raised by 28% (the median by which the solid metals' calculated surface energies exceed their liquids' measured surface tensions), and were 0.76 J/m² too high on average, most of all on nitrides, SiC and diamond, and their differences were worse than predicting none (1.04 against 0.54 J/m²). The dipole is unchecked. Where two metals' barriers were calculated to differ by 0.65 eV or more, the measured difference was typically a third of that, so a ranking of metals is the calculation's, and may not hold in real contacts. The 25 electron barriers that were calculated at 0.6 eV or less, with 1.5 eV or more for holes, were 0.5 eV too low on average. About a fifth of the library was added after this comparison: most of its magnets, ordered alloys and semimetals, every crystal of over 24 atoms, and those with Pr, Nd or a noble gas. Eleven electron barriers with those metals, seven of them Cr's, were then 0.77 eV off, or 0.43 without Cr on BN, which was 2.2 eV too low. Three more were stopped unfinished.", "properties": {"electron barrier": {"bar": "missed, with an error in a change of substrate of 0.63 eV, against a bar of 0.40 and 1.31 for predicting no change", "least_change_taken_as_resolved": "0.65 eV"}, "hole barrier": {"bar": "missed, with an error in a change of substrate of 0.80 eV, against a bar of 0.40 and 1.71 for predicting no change", "least_change_taken_as_resolved": "0.8 eV"}}, "failed": {"a barrier's change between two metals on one substrate": "an error of 0.44 eV, against a bar of 0.40 and 0.38 for predicting no change", "work of separation": "an error in a change of 1.04 J/m², against a bar of 0.45 and 0.54 for predicting no change"}}, "known_limit": "Against measurements of liquid metals on crystals with a gap, this method's works of separation did worse than predicting no change. They are those of ideal, clean faces, and can be many times the measured ones, above all on diamond, SiC and nitrides.", "warnings": ["Nothing tests how far the two crystals would react in time, or whether this interface could be grown. Other faces, endings or oxygen contents can give very different values."], "caution": "Some of these results are doubtful; see the notes after them.", "substrate": {"formula": "BaSe3", "space_group": "P-42_1m", "lattice_lengths_A": [7.308, 7.308, 4.229], "face": "(100)", "cells_in_the_ending": 1, "outer_planes_before_relaxing": "Se, BaSe at 1.4 Å, Se at 2.8 Å", "on_the_relaxed_bare_face": "each element's outermost atom lies at a depth of 0.0 Å for Se and 1.7 Å for Ba", "hse06_gap_eV": 1.86, "r2scan_rvv10_gap_without_spin_orbit_coupling_eV": 1.33, "spin_orbit_coupling_included": true, "bare_ionisation_energy_eV": 5.93, "bare_electron_affinity_eV": 4.07}, "film": {"formula": "Ti2O3", "space_group": "R-3c", "lattice_lengths_A": [5.09, 5.09, 13.769], "face": "(0001)", "cells_in_the_ending": 1, "outer_planes_before_relaxing": "Ti, O₃ at 1.0 Å, Ti at 2.0 Å, Ti at 2.3 Å", "on_the_relaxed_bare_face": "each element's outermost atom lies at a depth of 0.0 Å for Ti and 0.6 Å for O", "note": "The lattice lengths are the unstrained crystal's, and the bare levels the strained film's.", "bare_work_function_eV": 3.54}, "fit": "3 cells of Ti₂O₃(0001) on 2 of BaSe₃(100), with [1-100] along [01-1], in 61.8 Å² and 146 atoms; the film is strained by −4.1% and −4.3% in the plane and +5.5% along its normal", "values": {"electron_barrier_eV": 0.35, "hole_barrier_eV": 1.5, "work_of_separation_J_per_m2": 2.2, "shortest_distance_across_A": 2.31, "interface_dipole_eV": -0.89}, "standard_errors": {}, "definitions": {"electron_barrier_eV": "The substrate's conduction edge less the Fermi level.", "hole_barrier_eV": "The Fermi level less the substrate's valence edge.", "work_of_separation_J_per_m2": "The energy to part the interface into two relaxed slabs, with the film still strained.", "shortest_distance_across_A": "The shortest distance between an atom of the substrate and one of the film.", "interface_dipole_eV": "How far joining raises the film's levels against the substrate's, from where a common vacuum level puts them."}, "search": ["the learned potential PET-MAD, with D3's dispersion, relaxed 32 placings, and has a work of separation of 2.33 J/m² for this one", "BaSe₃ ends, before relaxing and in one cell of its face, in Se, BaSe at 1.4 Å, Se at 2.8 Å", "Ti₂O₃ ends, before relaxing and in one cell of its face, in Ti, O₃ at 1.0 Å, Ti at 2.0 Å, Ti at 2.3 Å"], "other_endings": [], "bonding": "shortest distance across 2.31 Å (Ti–Se, the film's atom first); contacts within 1.17 times their covalent radii and 0.7 Å of both atoms' shortest: Ti–Se 8.1 per nm² at 2.31–2.72 Å", "structure": {"cell_A": [[4.229, 7.308, 0.0], [-4.229, 7.308, 0.0], [0.0, 0.0, 53.76]], "symbols": "Se Ba Se Se Se Ba Se Se Se Ba Se Se Se Ba Se Se Se Ba Se Se Se Ba Se Se Se Ba Se Se Se Ba Se Se Se Ba Se Se Se Ba Se Se Se Ba Se Se Se Ba Se Se Se Ba Se Se Se Ba Se Se Ti O O O Ti Ti O O O Ti Ti O O O Ti Ti O O O Ti Ti O O O Ti Ti O O O Ti Ti O O O Ti Ti O O O Ti Ti O O O Ti Ti O O O Ti Ti O O O Ti Ti O O O Ti Ti O O O Ti Ti O O O Ti Ti O O O Ti Ti O O O Ti Ti O O O Ti Ti O O O Ti", "substrate_atoms": 56, "positions_from_the_learned_potential_A": [[-2.12, 9.31, 6.84], [0.02, 0.09, 8.54], [0.78, 3.45, 8.14], [2.08, 4.96, 9.53], [-2.06, 8.77, 10.62], [0.02, 3.71, 11.93], [-0.73, 7.35, 12.02], [2.17, 5.91, 13.36], [-2.17, 9.56, 14.22], [0.0, 0.0, 15.62], [0.72, 3.65, 15.62], [2.06, 5.05, 17.01], [-2.06, 8.7, 17.87], [0.0, 3.65, 19.27], [-0.72, 7.31, 19.27], [2.17, 5.91, 20.67], [-2.17, 9.56, 21.53], [0.0, 0.0, 22.92], [0.72, 3.65, 22.92], [2.06, 5.05, 24.32], [-2.06, 8.7, 25.18], [0.01, 3.61, 26.5], [-0.76, 7.19, 26.49], [2.2, 5.78, 27.88], [-2.19, 9.63, 28.96], [4.15, 7.41, 29.85], [-2.36, 9.65, 31.34], [2.01, 5.56, 31.31], [2.11, 9.31, 6.84], [0.02, 7.4, 8.54], [0.78, 10.76, 8.14], [-2.15, 4.96, 9.53], [2.17, 8.77, 10.62], [0.02, 11.02, 11.93], [3.5, 7.35, 12.02], [-2.06, 5.91, 13.36], [2.06, 9.56, 14.22], [0.0, 7.31, 15.62], [0.72, 10.96, 15.62], [-2.17, 5.05, 17.01], [2.17, 8.7, 17.87], [-0.0, 10.96, 19.27], [3.5, 7.31, 19.27], [-2.06, 5.91, 20.67], [2.06, 9.56, 21.53], [0.0, 7.31, 22.92], [0.72, 10.96, 22.92], [-2.17, 5.05, 24.32], [2.17, 8.7, 25.18], [0.01, 10.93, 26.5], [3.5, 7.22, 26.48], [-1.99, 5.71, 27.96], [2.05, 10.01, 29.19], [-0.02, 7.49, 29.83], [2.03, 9.5, 31.52], [-2.12, 5.95, 31.81], [-0.57, 5.95, 46.92], [2.21, 7.51, 46.36], [0.88, 5.1, 46.29], [-0.65, 12.49, 46.26], [0.83, 13.17, 45.17], [2.15, 6.0, 45.05], [0.77, 6.76, 43.85], [-2.13, 6.73, 43.89], [-0.61, 4.25, 43.92], [-0.68, 5.92, 42.8], [0.73, 13.23, 42.56], [-0.68, 7.47, 41.47], [-2.02, 5.15, 41.47], [0.66, 5.15, 41.47], [2.14, 5.92, 40.39], [-0.68, 5.92, 40.13], [2.14, 4.37, 39.05], [3.47, 6.69, 39.05], [0.8, 6.69, 39.05], [0.71, 13.24, 37.98], [2.14, 5.96, 37.68], [0.71, 5.02, 36.65], [-0.57, 7.58, 36.68], [-2.14, 5.17, 36.66], [-0.67, 5.95, 35.59], [0.65, 13.26, 35.37], [-0.66, 4.37, 34.35], [0.62, 6.75, 34.33], [-2.06, 6.77, 34.59], [2.07, 5.89, 33.58], [-0.57, 1.08, 46.92], [-2.02, 9.95, 46.36], [-3.35, 7.54, 46.29], [-0.65, 7.61, 46.26], [0.83, 8.3, 45.17], [-2.08, 8.43, 45.05], [0.77, 1.89, 43.85], [2.1, 9.17, 43.89], [3.62, 6.68, 43.92], [3.55, 8.35, 42.8], [0.73, 8.35, 42.56], [-0.68, 2.59, 41.47], [2.2, 7.58, 41.47], [-3.57, 7.59, 41.47], [-2.09, 8.35, 40.39], [3.54, 8.36, 40.13], [-2.09, 6.81, 39.05], [-0.75, 9.13, 39.05], [0.8, 1.82, 39.05], [0.75, 8.36, 37.99], [-2.12, 8.34, 37.71], [-3.6, 7.5, 36.68], [-0.62, 2.7, 36.68], [2.06, 7.63, 36.6], [3.55, 8.44, 35.42], [0.74, 8.52, 35.24], [3.53, 6.79, 34.26], [0.74, 1.75, 34.22], [2.17, 9.31, 34.37], [-2.1, 8.2, 33.29], [-0.57, 10.82, 46.92], [-2.02, 5.08, 46.36], [0.88, 9.97, 46.29], [-0.65, 2.74, 46.26], [0.83, 3.43, 45.17], [2.15, 10.87, 45.05], [0.77, 11.64, 43.85], [2.1, 4.3, 43.89], [-0.61, 9.12, 43.92], [-0.68, 10.79, 42.8], [0.73, 3.48, 42.56], [-0.68, 12.34, 41.47], [-2.02, 10.02, 41.47], [0.66, 10.02, 41.47], [2.14, 10.79, 40.39], [-0.68, 10.79, 40.13], [2.14, 9.24, 39.05], [-0.75, 4.26, 39.05], [0.8, 11.56, 39.05], [0.73, 3.48, 37.99], [2.12, 10.8, 37.72], [0.67, 9.93, 36.68], [-0.63, 12.41, 36.64], [-2.16, 10.02, 36.62], [-0.69, 10.69, 35.44], [0.68, 3.36, 35.3], [-0.75, 9.13, 34.2], [0.64, 11.59, 34.32], [2.14, 4.23, 34.32], [-2.11, 3.92, 33.28]], "relaxed_positions_A": [[-2.12, 9.31, 6.84], [0.02, 0.09, 8.54], [0.78, 3.45, 8.14], [2.08, 4.96, 9.53], [-2.06, 8.77, 10.62], [0.02, 3.71, 11.93], [-0.73, 7.35, 12.02], [2.17, 5.91, 13.36], [-2.17, 9.56, 14.22], [0.0, 0.0, 15.62], [0.72, 3.65, 15.62], [2.06, 5.05, 17.01], [-2.06, 8.7, 17.87], [0.0, 3.65, 19.27], [-0.72, 7.31, 19.27], [2.17, 5.91, 20.67], [-2.17, 9.56, 21.53], [0.0, 0.0, 22.92], [0.72, 3.65, 22.92], [2.06, 5.05, 24.32], [-2.06, 8.7, 25.18], [0.01, 3.6, 26.53], [-0.74, 7.21, 26.48], [2.22, 5.83, 27.87], [-2.2, 9.61, 28.91], [4.18, 7.45, 29.91], [-2.06, 9.76, 31.27], [2.03, 5.63, 31.32], [2.11, 9.31, 6.84], [0.02, 7.4, 8.54], [0.78, 10.76, 8.14], [-2.15, 4.96, 9.53], [2.17, 8.77, 10.62], [0.02, 11.02, 11.93], [3.5, 7.35, 12.02], [-2.06, 5.91, 13.36], [2.06, 9.56, 14.22], [0.0, 7.31, 15.62], [0.72, 10.96, 15.62], [-2.17, 5.05, 17.01], [2.17, 8.7, 17.87], [0.0, 10.96, 19.27], [3.5, 7.31, 19.27], [-2.06, 5.91, 20.67], [2.06, 9.56, 21.53], [0.0, 7.31, 22.92], [0.72, 10.96, 22.92], [-2.17, 5.05, 24.32], [2.17, 8.7, 25.18], [0.01, 10.91, 26.55], [3.52, 7.25, 26.47], [-1.99, 5.74, 27.91], [2.04, 10.06, 29.12], [-0.01, 7.5, 29.86], [2.12, 9.53, 31.47], [-2.14, 6.0, 31.84], [-0.6, 6.01, 46.91], [2.18, 7.57, 46.35], [0.85, 5.16, 46.28], [-0.68, 12.54, 46.25], [0.8, 13.23, 45.16], [2.12, 6.05, 45.05], [0.74, 6.82, 43.84], [-2.16, 6.79, 43.88], [-0.64, 4.3, 43.91], [-0.71, 5.97, 42.79], [0.7, 13.28, 42.55], [-0.71, 7.52, 41.46], [-2.05, 5.21, 41.46], [0.63, 5.21, 41.46], [2.11, 5.97, 40.38], [-0.71, 5.98, 40.12], [2.11, 4.43, 39.04], [3.44, 6.75, 39.04], [0.77, 6.75, 39.04], [0.68, 13.29, 38.0], [2.13, 6.0, 37.66], [0.69, 5.07, 36.66], [-0.61, 7.63, 36.68], [-2.17, 5.21, 36.67], [-0.68, 5.98, 35.62], [0.67, 13.27, 35.38], [-0.69, 4.43, 34.35], [0.62, 6.78, 34.34], [-2.07, 6.83, 34.59], [2.09, 5.93, 33.61], [-0.6, 1.14, 46.91], [-2.05, 10.01, 46.35], [-3.38, 7.59, 46.28], [-0.68, 7.67, 46.25], [0.8, 8.36, 45.16], [-2.11, 8.49, 45.05], [0.74, 1.95, 43.84], [2.07, 9.22, 43.88], [3.59, 6.74, 43.91], [3.52, 8.41, 42.79], [0.7, 8.41, 42.55], [-0.71, 2.65, 41.46], [2.18, 7.64, 41.46], [-3.6, 7.64, 41.46], [-2.12, 8.41, 40.38], [3.51, 8.41, 40.12], [-2.12, 6.87, 39.04], [-0.78, 9.18, 39.04], [0.77, 1.88, 39.04], [0.7, 8.42, 38.01], [-2.14, 8.4, 37.68], [-3.62, 7.54, 36.68], [-0.64, 2.75, 36.7], [2.04, 7.65, 36.62], [3.53, 8.5, 35.46], [0.71, 8.5, 35.28], [3.55, 6.82, 34.3], [0.69, 1.79, 34.19], [2.14, 9.33, 34.38], [-2.11, 8.26, 33.35], [-0.6, 10.88, 46.91], [-2.05, 5.14, 46.35], [0.85, 10.03, 46.28], [-0.68, 2.8, 46.25], [0.8, 3.48, 45.16], [2.12, 10.93, 45.05], [0.74, 11.69, 43.84], [2.07, 4.35, 43.88], [-0.64, 9.18, 43.91], [-0.71, 10.85, 42.79], [0.7, 3.54, 42.55], [-0.71, 12.39, 41.46], [-2.05, 10.08, 41.46], [0.63, 10.08, 41.46], [2.11, 10.84, 40.38], [-0.71, 10.85, 40.12], [2.11, 9.3, 39.04], [-0.78, 4.31, 39.04], [0.77, 11.62, 39.04], [0.7, 3.53, 38.01], [2.1, 10.85, 37.7], [0.66, 9.97, 36.7], [-0.65, 12.44, 36.66], [-2.19, 10.07, 36.62], [-0.7, 10.76, 35.49], [0.64, 3.42, 35.3], [-0.74, 9.2, 34.2], [0.62, 11.62, 34.34], [2.13, 4.26, 34.34], [-2.13, 3.89, 33.31]], "largest_force_eV_per_A": 0.024}, "notes_on_the_results": {"warnings": ["The joined cell has rearranged, moving an atom of Se in BaSe₃ by 2.3 Å, and another search could end elsewhere.", "The crystals have begun to react or mix, and the values include that. These atoms have lost at least half of their shortest bonds to their own crystal, and are bonded to the other: 4 Se of BaSe₃ (from Se to Ti)."]}, "run_times": ["structure search with the learned potential PET-MAD and D3 (146 atoms): 236 s on 16 vCPUs (Intel Xeon).", "r²SCAN+rVV10 potentials and edges of a bulk crystal in our DFT code (8 atoms): 6 s on 16 vCPUs (AMD EPYC).", "HSE06 band edges of a bulk crystal in our DFT code (8 atoms): 23 s on 16 vCPUs (AMD EPYC).", "r²SCAN+rVV10 relaxation of a slab in our DFT code, 2 runs (56 to 146 atoms): 96 to 975 s each on 16 vCPUs (AMD EPYC, Intel Xeon).", "r²SCAN+rVV10 single point of a slab in our DFT code, 2 runs (56 to 146 atoms): 196 to 344 s each on 16 vCPUs (AMD EPYC, Intel Xeon).", "r²SCAN+rVV10 relaxation of a slab in our DFT code (90 atoms): 232 s on 16 vCPUs (AMD EPYC).", "r²SCAN+rVV10 single point of a slab in our DFT code (90 atoms): 328 s on 16 vCPUs (Intel Xeon)."]}